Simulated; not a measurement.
{"property": "how strain changes a point defect's energies", "host": "wurtzite ZnO", "formula": "ZnO", "defect": "Ta on a site of Zn", "symbol": "Ta_Zn", "method": "Plane-wave PAW DFT, in a supercell of 140 sites with one k-point away from Γ, Gaussian smearing of 0.01 eV and no symmetry, at 0 K and without vibrations, dispersion or spin–orbit coupling. Each charge starts from its own lowest site, structure and spin, which a search of many sites, rebonded shapes and random moves had found in r²SCAN and HSE06, without strain. HSE06 relaxed the atoms to 0.005 eV/Å without strain, and to 0.01 at each strain of the series. DD-r²SCAN and r²SCAN each moved the atoms again, without strain. Each method has its own lattice and elastic constants, and its cutoff's middle is 510 eV in HSE06, 570 eV in DD-r²SCAN and 570 eV in r²SCAN. DD-r²SCAN is a dielectric-dependent global hybrid on r²SCAN, whose 23.1% of exact exchange is the inverse of r²SCAN's optical permittivity. Each relaxed cell was searched for lower electronic states. A strained one starts from the unstrained structure and magnetic order, so another form may come lower under strain. Dipoles come from the stress less the perfect supercell's, averaged over the defect's own symmetry. Charged formation energies have Kumagai and Oba's correction, with r²SCAN's static permittivity and its slope in the strain. Their dipoles take the band edge's own slope, in place of the program's estimated offset.", "known_error": "Against measurements, and as a share of their mean size, HSE06 missed the volumes of 12 dopants in Si, Ge, GaAs and diamond by 20% on average, the pressure shifts of 16 levels in Si, Ge, GaAs and InP by 19%, and the traceless dipoles of 6 defects in Si and diamond by 26%, with every clear sign right. Most of those levels' shifts are largely the band's own. No other host was checked, and so no oxide or nitride.", "definitions": "Strain and stress are positive in tension. The conventional cell's a lies along x and its b in the plane of x and y, and tensors are listed as xx, yy, zz, yz, xz and xy. The elastic dipole is minus the formation energy's slope in the strain, with the atoms' chemical potentials fixed. The relaxation volume is that energy's slope in the pressure, where 1 Å³ is 6.24 meV/GPa. It's the crystal's change of volume at a fixed number of sites. An atom's listed neighbours are only its nearest, and may leave out bonds that are over about a tenth longer. A charged defect's values depend on where its electrons go, and have the Fermi level tied to the valence band's top unless they name the conduction band. Where a strain splits either edge, dipoles and slopes take its mean, while the series takes the highest valence state and the lowest conduction one. Under biaxial strain the crystal is a film on the named plane with a free face, and under uniaxial stress a bar along the named direction with free sides, both by linear elasticity. The values hold only for the printed form and its copies under the host's symmetry. Any form on an unlike site or along an unlike bond (basal instead of along c, or the reverse) wasn't strained, though it can lie close in energy and have slopes of the other sign.", "notes": [], "host_crystal": {"space_group": "P6_3mc", "a_b_c_Å": {"HSE06": [3.249, 3.249, 5.221], "DD-r²SCAN": [3.226, 3.226, 5.176], "r²SCAN": [3.236, 3.236, 5.211]}, "volume_per_atom_Å3": {"HSE06": 11.94, "DD-r²SCAN": 11.66, "r²SCAN": 11.81}, "bulk_modulus_GPa": {"HSE06": 145, "DD-r²SCAN": 158, "r²SCAN": 150}, "elastic_constants_in_HSE06_GPa": {"C11": 213, "C12": 121, "C13": 105, "C33": 219, "C44": 43, "C66": 46}, "band_gap_eV": {"HSE06": 2.52, "DD-r²SCAN": 3.41, "r²SCAN": 1.26}, "gap_under_pressure_meV_per_GPa": {"HSE06": 16.1, "DD-r²SCAN": 15.4, "r²SCAN": 10.3}, "dipole_to_add_per_unit_charge_for_the_conduction_band_in_HSE06_eV": [1.6, 1.6, 3.6, 0.0, 0.0, 0.0]}, "states": [{"charge": 3, "net_spin_μB": 0, "structure_in_HSE06": {"point_group_within_0.1_Å": "3m", "in_words": "One Ta has 4 O at 1.88 to 1.93 Å and 1 O at 2.19 Å, and lies 0.26 Å from a site of Zn, which in the perfect crystal has 4 neighbours at a mean 1.98 Å. The host's other largest moves are O by 0.79 Å, Zn by 0.48 Å and O by 0.31 Å.", "nearest_atoms_Å": ["Ta 0.00 0.00 0.00", "O 0.00 1.87 -0.25", "O 1.62 -0.94 -0.25", "O -1.62 -0.94 -0.25", "O 0.00 0.00 1.93", "O 0.00 0.00 -2.19", "Zn 0.00 0.00 -5.44"]}, "Bader_charges_and_volumes_in_HSE06": "Ta +2.98 e and 10.3 Å³; the perfect host's O -1.31 e and 13.4 Å³; the perfect host's Zn +1.31 e and 10.4 Å³", "elastic_dipole_eV": {"HSE06": [20.0, 20.0, 12.8, 0.0, 0.0, 0.0], "DD-r²SCAN": [20.9, 20.9, 13.0, 0.0, 0.0, 0.0], "r²SCAN": [20.9, 20.9, 13.9, 0.0, 0.0, 0.0]}, "relaxation_volume_Å3": {"HSE06": 19.3, "DD-r²SCAN": 18.3, "r²SCAN": 19.7}, "relaxation_volume_with_the_Fermi_level_at_the_conduction_band_Å3": {"HSE06": 27.0, "DD-r²SCAN": 25.8, "r²SCAN": 24.7}, "slopes_of_the_formation_energy": {"meV_per_%_of_biaxial_strain": {"(0 0 1)": {"HSE06": -277, "DD-r²SCAN": -285, "r²SCAN": -277}}, "meV_per_%_of_strain_under_uniaxial_stress": {"[1 0 0]": {"HSE06": -78, "DD-r²SCAN": -78, "r²SCAN": -73}}}}], "agreement_of_the_methods": "Each of the defect's volumes and slopes has 3 methods. Of the 4 that aren't close to zero, they agree on every sign, and their range is a median 7% of the largest size.", "series_in_HSE06": {"hydrostatic_pressure": {"volume_change_%": [-1.5, 0.0, 1.5], "pressure_GPa": [2.25, 0.0, -2.1], "band_gap_eV": [2.559, 2.524, 2.489], "charge_+3": {"change_in_formation_energy_meV": [256, 0, -255], "the_same_at_the_conduction_band_meV": [361, 0, -360], "mean_distance_from_Ta_to_its_4_nearest_O_Å": [1.893, 1.896, 1.898]}}, "biaxial_strain_on_(0 0 1)": {"strain_%": [-2.0, -1.0, 0.0, 1.0, 2.0], "stress_GPa": [-4.88, -2.39, 0.0, 2.27, 4.43], "volume_change_per_unit_strain": 1.04, "band_gap_eV": [2.508, 2.519, 2.524, 2.523, 2.516], "rise_of_the_valence_top_beyond_its_mean_slope_meV": [2, 1, 0, 1, 3], "charge_+3": {"change_in_formation_energy_meV": [532, 271, 0, -278, -565], "the_same_at_the_conduction_band_meV": [484, 255, 0, -281, -590], "mean_distance_from_Ta_to_its_4_nearest_O_Å": [1.89, 1.893, 1.896, 1.899, 1.902]}}, "uniaxial_stress_along_[1 0 0]": {"strain_%": [-1.0, 0.0, 1.0], "stress_GPa": [-1.33, 0.0, 1.3], "volume_change_per_unit_strain": 0.29, "band_gap_eV": [2.506, 2.524, 2.507], "rise_of_the_valence_top_beyond_its_mean_slope_meV": [17, 0, 16], "charge_+3": {"change_in_formation_energy_meV": [127, 0, -30], "the_same_at_the_conduction_band_meV": [73, 0, -82], "mean_distance_from_Ta_to_its_4_nearest_O_Å": [1.895, 1.896, 1.897]}}}, "run_times": ["HSE06 relaxation and search for lower states of the perfect supercell, in the DFT code (140 atoms): 24 s on one H200.", "HSE06 relaxation and search for lower states, in the DFT code (140 atoms): 29 s on one H100.", "HSE06 relaxations and searches for lower states under strain of the perfect supercell, in the DFT code (140 atoms): 40 s on one H100.", "HSE06 relaxations and searches for lower states under strain of the perfect supercell, in the DFT code, 2 runs (140 atoms): 40 to 72 s each on one H200.", "HSE06 relaxations and searches for lower states under strain, in the DFT code (140 atoms): 169 s on one H100.", "DD-r²SCAN relaxation and search for lower states of the perfect supercell, in the DFT code (140 atoms): 31 s on one H200.", "DD-r²SCAN relaxation and search for lower states, in the DFT code (140 atoms): 38 s on one H100.", "r²SCAN relaxation and search for lower states of the perfect supercell, in the DFT code (140 atoms): 112 s on 8 vCPUs (AMD EPYC).", "r²SCAN relaxation and search for lower states, in the DFT code (140 atoms): 192 s on 8 vCPUs (Intel Xeon)."]}